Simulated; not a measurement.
{"formula": "Y2Cu7Al3", "space_group": "P2/m", "property": "Bader charges", "method": {"name": "r²SCAN, with Bader's analysis of the density", "program": "our DFT code", "known_error": "In our tests on over 100 crystals, our DFT code's and VASP's mean charges of an element differed by 0.01 e in the median, and by about 0.3 e at most, in perchlorates, where our DFT code's match a calculation with all the electrons."}, "notes": ["Sites are numbered by element in the order of the structure's list, and are given only where an element's atoms differ by 0.05 e or more.", "A Bader charge is not an oxidation state: in a salt it's usually smaller, and in an alloy it also counts how the atoms share the space.", "Our own script averages the atoms' charges, and gives any maximum of the density on a bond between two like atoms of a non-metal or metalloid to those atoms.", "Electrons between the atoms, as in an electride, count as an atom's unless the density has a maximum there."], "values": {"mean_charges_e": {"Y": 1.69, "Cu": -0.91, "Al": 1.0}, "charges_of_unlike_sites_e": {"Cu1": -0.74, "Cu2": -0.65, "Cu3": -1.08, "Cu4": -1.18, "Cu5": -0.77, "Al1": 0.84, "Al2": 1.07}, "mean_basin_volumes_Å3": {"Y": 15.4, "Cu": 17.0, "Al": 11.6}}, "structure": {"cell": {"a": 5.083, "b": 4.114, "c": 8.817, "beta": 90.95}, "sites": [["Y", "2m", 0.2522, 0, 0.2472], ["Cu", "1b", 0, 0.5, 0], ["Cu", "1e", 0.5, 0.5, 0], ["Cu", "1f", 0, 0.5, 0.5], ["Cu", "2m", 0.2452, 0, 0.5834], ["Cu", "2m", 0.2518, 0, 0.9188], ["Al", "1h", 0.5, 0.5, 0.5], ["Al", "2n", 0.2359, 0.5, 0.756]], "relaxed_in": "r²SCAN", "starting_structure": "a guess, made by putting other elements into another crystal's structure, and relaxing or resizing it with learned potentials"}, "ground_state": {"method": "r²SCAN", "program": "our DFT code", "energy_above_hull_meV_per_atom": 0, "magnetic_order": "none"}, "run_times": {"this_property": ["Our DFT code, r²SCAN single point with Bader charges (12 atoms, 448 k-points): 22 s on 16 vCPUs (AMD EPYC)."]}}